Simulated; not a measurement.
{"property": "energy of slip along a plane", "host": "CdS", "host_structure": "zinc-blende", "slip": "slip by 1/2[1 -1 0] on (1 1 0)", "series": ["The slip by 1/2[1 -1 0] on (1 1 0) in zinc-blende crystals", "Slip in zinc-blende CdS"], "definition": "It's the generalised stacking-fault energy: the excess over the perfect crystal, for each unit of area, as the crystal above a plane slips on that below. Its highest value is the unstable fault energy, and isn't a dislocation's Peierls barrier. On the straight path the atoms and the cell relax only along the normal. Its second half mirrors its first. On the free path they also relax sideways, at right angles to the vector. No atom relaxes along the vector, and the plane keeps its smallest cell, so a lower route may exist.", "method": "r²SCAN, with plane waves and PAW, in a leaning periodic cell of 22 atoms with no vacuum, and one slip plane in its 23 Å. The learned potential PET-MAD mapped 165 shifts, up to 1.4 Å to either side of the straight path. Its lowest route gave the free path's starts. The plane waves faded out smoothly about a cutoff of 390 eV, with Gaussian smearing of 0.05 eV, and energies are taken to zero width. It was relaxed on 7×5×1 (generalised) k-points, and its energy is on 11×8×1. The DFT code's search for lower electronic states ran on each final structure, and included magnetic ones. HSE06, PBEsol and LDA repeated the highest points as single points on r²SCAN's structures, at 300, 300 and 300 eV. The structures were scaled by 0.991 for PBEsol and 0.980 for LDA, which brings the pure host to that functional's own volume. HSE06 took the coarser mesh, and its energies add r²SCAN's change from that to the finer one. There is no spin–orbit coupling, and no vibration or temperature. Neighbours are listed out to 3.10 Å, or to 1.22 times the nearest one's distance if that is more.", "known_errors": "The energy of slip hasn't been checked against measurements. Cells half as long again moved six curves' tops by 0.3% on average. A search on a wider grid, with about four times the points, found no lower unbroken path for any of 20 curves drawn at random.", "geometry_r2SCAN": {"vector_in_the_printed_cells_ang": [4.156, 0.0, 0.0], "its_length_ang": 4.156, "gap_between_the_atomic_planes_ang": 2.078}, "straight_path": {"highest_energy_mJ_per_m2": {"r2SCAN": 658, "HSE06": 722, "PBEsol": 644, "LDA": 668}, "agreement": "The methods agree on the sign. They span 78, or 12% of their mean size.", "its_share_of_the_vector": 0.5, "steepest_slope_r2SCAN_GPa": 5.43, "curve_r2SCAN": {"share_of_the_vector": [0.062, 0.125, 0.188, 0.25, 0.312, 0.375, 0.438, 0.5], "energy_mJ_per_m2": [12.7, 55.7, 128, 230, 358, 497, 613, 658], "restoring_stress_GPa": [1.1, 2.22, 3.35, 4.47, 5.31, 5.22, 3.35, 0.0], "expansion_along_the_normal_ang": [-0.01, -0.05, -0.1, -0.17, -0.25, -0.3, -0.32, -0.32], "gap_on_the_mesh_eV": [1.94, 1.93, 1.91, 1.87, 1.79, 1.65, 1.52, 1.48], "shortest_distance_across_the_plane_ang": ["S–Cd 2.55", "Cd–S 2.56", "S–Cd 2.58", "S–Cd 2.62", "Cd–S 2.69", "S–Cd 2.79", "Cd–S 2.94", "Cd–S 3.12"]}, "at_the_highest_point_r2SCAN": {"on_the_coarser_mesh_mJ_per_m2": 659, "nearest_inequivalent_atoms": [{"element": "Cd", "height_ang": -0.97, "neighbours_ang": "1 S at 2.508, 2 S at 2.546", "bader_charge_e": 0.95}, {"element": "S", "height_ang": -0.9, "neighbours_ang": "1 Cd at 2.527, 2 Cd at 2.546", "bader_charge_e": -0.95}, {"element": "S", "height_ang": 0.83, "neighbours_ang": "1 Cd at 2.527, 2 Cd at 2.546", "bader_charge_e": -0.95}, {"element": "Cd", "height_ang": 0.9, "neighbours_ang": "1 S at 2.508, 2 S at 2.546", "bader_charge_e": 0.95}, {"element": "Cd", "height_ang": 2.89, "neighbours_ang": "1 S at 2.527, 2 S at 2.545, 1 S at 2.567", "bader_charge_e": 0.93}, {"element": "S", "height_ang": 2.93, "neighbours_ang": "1 Cd at 2.508, 2 Cd at 2.545, 1 Cd at 2.550", "bader_charge_e": -0.93}], "cell_ang": [[4.156, 0.0, 0.0], [0.0, 5.878, 0.0], [0.0, -2.939, 22.54]], "atoms_ang": ["Cd 2.078 2.939 1.209", "S 0.000 4.408 1.214", "Cd 0.000 0.000 3.299", "S 2.078 1.469 3.286", "Cd 2.078 2.939 5.352", "S 0.000 4.408 5.375", "Cd 0.000 0.000 7.480", "S 2.078 1.469 7.436", "Cd 2.078 2.939 9.468", "S 0.000 4.408 9.537", "Cd 2.078 0.000 11.341", "S 0.000 1.469 11.272", "Cd 0.000 2.939 13.329", "S 2.078 -1.469 13.373", "Cd 2.078 0.000 15.457", "S 0.000 1.469 15.434", "Cd 0.000 2.939 17.510", "S 2.078 -1.469 17.523", "Cd 2.078 0.000 19.600", "S 0.000 1.469 19.595", "Cd 0.000 2.939 21.675", "S 2.078 -1.469 21.675"]}}, "free_path": {"highest_energy_mJ_per_m2": {"r2SCAN": 641, "HSE06": 714, "PBEsol": 620, "LDA": 635}, "agreement": "The methods agree on the sign. They span 94, or 14% of their mean size.", "its_share_of_the_vector": 0.5, "curve_r2SCAN": {"share_of_the_vector": [0.062, 0.125, 0.188, 0.25, 0.312, 0.375, 0.438, 0.5, 0.562, 0.625, 0.688, 0.75, 0.812, 0.875, 0.938], "energy_mJ_per_m2": [12.7, 55.4, 127, 226, 348, 481, 594, 641, 594, 481, 348, 226, 127, 55.4, 12.7], "restoring_stress_GPa": [1.1, 2.2, 3.28, 4.31, 5.04, 5.01, 3.38, 0.0, -3.38, -5.01, -5.04, -4.31, -3.28, -2.2, -1.1], "expansion_along_the_normal_ang": [-0.01, -0.04, -0.08, -0.14, -0.22, -0.28, -0.33, -0.34, -0.33, -0.28, -0.22, -0.14, -0.08, -0.04, -0.01], "move_to_the_side_ang": [0.0, 0.0, 0.0, 0.0, 0.0, 0.0, 0.0, 0.0, 0.0, 0.0, 0.0, 0.0, 0.0, 0.0, 0.0], "gap_on_the_mesh_eV": [1.94, 1.93, 1.91, 1.87, 1.79, 1.64, 1.5, 1.43, 1.5, 1.64, 1.79, 1.87, 1.91, 1.93, 1.94], "shortest_distance_across_the_plane_ang": ["Cd–S 2.55", "Cd–S 2.56", "S–Cd 2.58", "Cd–S 2.61", "S–Cd 2.65", "Cd–S 2.73", "S–Cd 2.85", "Cd–S 3.02", "S–Cd 2.85", "Cd–S 2.73", "S–Cd 2.65", "Cd–S 2.61", "S–Cd 2.58", "Cd–S 2.56", "Cd–S 2.55"]}, "at_the_highest_point_r2SCAN": {"on_the_coarser_mesh_mJ_per_m2": 641, "nearest_inequivalent_atoms": [{"element": "Cd", "height_ang": -2.94, "neighbours_ang": "1 S at 2.511, 3 S at 2.548", "bader_charge_e": 0.93}, {"element": "S", "height_ang": -0.86, "neighbours_ang": "1 Cd at 2.511, 2 Cd at 2.611, 2 Cd at 3.018", "bader_charge_e": -0.96}, {"element": "S", "height_ang": 0.83, "neighbours_ang": "1 Cd at 2.510, 2 Cd at 2.612, 2 Cd at 3.018", "bader_charge_e": -0.96}, {"element": "Cd", "height_ang": 0.86, "neighbours_ang": "1 S at 2.521, 2 S at 2.612, 2 S at 3.018", "bader_charge_e": 0.96}, {"element": "Cd", "height_ang": 2.92, "neighbours_ang": "1 S at 2.510, 3 S at 2.548", "bader_charge_e": 0.93}, {"element": "S", "height_ang": 2.94, "neighbours_ang": "1 Cd at 2.521, 2 Cd at 2.548, 1 Cd at 2.554", "bader_charge_e": -0.93}], "cell_ang": [[4.156, 0.0, 0.0], [0.0, 5.878, 0.0], [0.0, -2.939, 22.514]], "atoms_ang": ["Cd 2.078 2.942 1.230", "S 0.000 4.411 1.226", "Cd 0.000 0.005 3.302", "S 2.078 1.474 3.310", "Cd 2.078 2.948 5.386", "S 0.000 4.411 5.376", "Cd 0.000 -0.022 7.475", "S 2.078 1.453 7.456", "Cd 2.078 2.877 9.536", "S 0.000 4.459 9.561", "Cd 2.078 -0.061 11.277", "S 0.000 1.521 11.254", "Cd 0.000 2.918 13.339", "S 2.078 -1.485 13.357", "Cd 2.078 0.010 15.428", "S 0.000 1.473 15.438", "Cd 0.000 2.944 17.512", "S 2.078 -1.464 17.504", "Cd 2.078 0.004 19.584", "S 0.000 1.473 19.588", "Cd 0.000 2.943 21.664", "S 2.078 -1.465 21.664"]}}, "perfect_crystal_r2SCAN": {"space_group": "F-43m (216)", "unstrained_cell_to_which_the_indices_refer": {"a_ang": 5.878, "b_ang": 5.878, "c_ang": 5.878, "alpha": 90.0, "beta": 90.0, "gamma": 90.0}, "bulk_modulus_at_fixed_shape_and_sites_GPa": 61, "unstrained_gap_eV": 1.55, "atoms": [{"element": "Cd", "neighbours_ang": "4 S at 2.545", "bader_charge_e": 0.94}, {"element": "S", "neighbours_ang": "4 Cd at 2.545", "bader_charge_e": -0.94}]}, "run_times": ["r²SCAN relaxation of the perfect crystal, in the DFT code (2 atoms): 7 s on 8 vCPUs (AMD EPYC).", "a search of paths of slip on the learned potential PET-MAD (12 atoms): 29 s on 16 vCPUs (AMD EPYC).", "r²SCAN single points of the perfect crystal, in the DFT code (22 atoms): 335 s on 8 vCPUs (Intel Xeon).", "r²SCAN relaxations and single points along a slip, in the DFT code, 3 runs (22 atoms): 92 to 2,350 s each on 16 vCPUs (AMD EPYC).", "HSE06 single points on r²SCAN's structures, in the DFT code (22 atoms): 1,075 s on 16 vCPUs (Intel Xeon).", "PBEsol search for the perfect crystal's volume, in the DFT code (2 atoms): 15 s on 8 vCPUs (Intel Xeon).", "PBEsol single points on r²SCAN's structures, in the DFT code (22 atoms): 201 s on 16 vCPUs (Intel Xeon).", "LDA search for the perfect crystal's volume, in the DFT code (2 atoms): 14 s on 8 vCPUs (Intel Xeon).", "LDA single points on r²SCAN's structures, in the DFT code (22 atoms): 67 s on 16 vCPUs (AMD EPYC)."]}